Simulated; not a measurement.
{"formula": "AuGeP", "space_group": "C2", "property": "orbital make-up of the electronic states", "method": {"name": "r²SCAN, with Löwdin's projections of the states", "program": "our DFT code", "known_error": "In our tests on 61 crystals, our DFT code and VASP agreed within 0.05 eV on a centre and 1 point on a share nine times in ten, but another choice of orbitals often changes a share by 10 to 60% of itself, and typically moves a centre by 0.1 eV, or by 0.3 for an early metal's d and 0.7 for a metal's p."}, "notes": ["Our DFT code projects the states on free atoms' orbitals, made orthogonal by Löwdin's method, and our own script averages over energy, so counts and shares are approximate.", "A shell's centre is the mean energy of the middle 80% of its filled states, over all its element's atoms, and its marks are the means around their 10% and 90% points. Its count includes its share of the bonds, so a formally empty shell has one too.", "Energies are from the valence-band top, and states are counted down to −12 eV, or −17 for Ge 4s, Ge 4p and P 3p. A shell may have gaps between its marks, so its centre is a mean and needn't be a level. Weight in a distant band can pull a mark far out, and the centre too.", "The shares of the highest filled and the lowest empty state are means over any states that are degenerate with them. Those within 0.3 eV can differ, since a flatter band nearby can outweigh that state.", "The rest of the states lies in shells that aren't named, such as most elements' outer s, or in no orbital, as between the atoms. Most metals' empty p shells aren't projected on, so their neighbours' counts and shares take in part of that weight.", "These states are calculated without spin–orbit coupling, which would split Au 5d."], "caution": "The crystal's structure or ground state is in some doubt; see the notes after the results.", "structure": {"cell": {"a": 7.347, "b": 6.091, "c": 6.162, "beta": 119.51}, "sites": [["Au", "4c", 0.2456, 0, 0.2577], ["Ge", "4c", 0.1901, 0.381, 0.0845], ["P", "4c", 0.1723, 0.1295, 0.579]], "relaxed_in": "r²SCAN", "starting_structure": "a guess, made by putting other elements into another crystal's structure, and relaxing or resizing it with learned potentials"}, "values": {"filled_shells": {"Au 5d": {"electrons_per_atom": 9.5, "centre_eV": -4.99, "lower_mark_eV": -6.7, "upper_mark_eV": -3.5}, "Ge 4s": {"electrons_per_atom": 1.5, "centre_eV": -8.62, "lower_mark_eV": -11.7, "upper_mark_eV": -3.6}, "Ge 4p": {"electrons_per_atom": 2.8, "centre_eV": -3.4, "lower_mark_eV": -8.6, "upper_mark_eV": -0.8}, "P 3p": {"electrons_per_atom": 3.6, "centre_eV": -4.16, "lower_mark_eV": -8.5, "upper_mark_eV": -1.0}}, "shares_within_0.3_eV_of_the_valence_band_top_percent": {"P 3p": 46, "Ge 4p": 36, "Au 5d": 5, "Ge 4s": 2, "the rest": 11}, "shares_within_0.3_eV_of_the_conduction_band_bottom_percent": {"P 3p": 27, "Ge 4p": 23, "Ge 4s": 13, "Au 5d": 11, "the rest": 26}, "shares_of_the_highest_filled_state_percent": {"Ge 4p": 49, "P 3p": 34, "Au 5d": 3, "Ge 4s": 3, "the rest": 12}, "shares_of_the_lowest_empty_state_percent": {"P 3p": 30, "Ge 4p": 20, "Ge 4s": 14, "Au 5d": 7, "the rest": 28}}, "ground_state": {"method": "r²SCAN", "program": "our DFT code", "energy_above_hull_meV_per_atom": 35, "magnetic_order": "none"}, "notes_on_the_results": {"notes": ["The remaining notes are on the crystal's structure and ground state.", "The crystal lies 35 meV per atom above another structure of this formula, one from our own calculations in space group Cc.", "In r²SCAN, a gap as narrow as this crystal's is often half the real one, or less."]}, "run_times": {"this_property": ["Our DFT code, r²SCAN single point with density of states (6 atoms, 294 k-points, 1,859-point k-mesh for the density of states): 24 s on 16 vCPUs (AMD EPYC)."]}}